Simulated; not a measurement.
{"material": "Pnnm PtO₂(110) on P4₂/mnm MgF₂(110)", "family": "junctions of semiconductors and insulators", "design": {"substrate": "MgF2", "film": "PtO2", "fit": 1}, "method": "One abrupt interface between two stoichiometric slabs in vacuum, at 0 K, with the film strained to the substrate. Indices are on the axes of each space group's standard setting. Each crystal was relaxed beforehand in r²SCAN+rVV10 in VASP. The learned potential PET-MAD ranked its faces and endings, and with D3 chose the arrangement, and but for magnetic metals and some other magnets set the film's thinning and inner displacements and each slab's far face, which DFT holds as they are. r²SCAN+rVV10 in our DFT code (PAW, 480 eV, dipole correction) relaxed up to 6 Å on each side of the interface, and the same atoms of each slab alone, for up to three pairs of endings. The values are those of the pair with the highest work of separation less the cost of its two cuts, which is the potential's less what the bare slabs gain in DFT. Band edges are those of the unstrained bulk crystals in HSE06, plus any spin–orbit shift from r²SCAN in VASP, lined up by the atoms' potentials in each slab's middle, and followed to the interface along any field there.", "check_against_measurements": {"summary": "The valence offsets were compared with published measurements on 103 pairs, whatever face was measured, and the conduction offsets on 40, many of them derived from measured gaps. They were 0.91 and 0.93 eV off (root mean square). Half of the valence offsets were within 0.38 eV, but 19 missed by over 1 eV, and the worst by 3.9 eV. Sorted afterwards, those with a face that is said to be made neutral by a partly filled plane, or with a warning of a field, did no better than predicting no change, and those with a gap of over 6 eV were about 1.2 eV off. The work and the dipole are unchecked. About a fifth of the library was added after this comparison: most of its magnets, ordered alloys and semimetals, every crystal of over 24 atoms, and those with Pr, Nd or a noble gas.", "properties": {"valence offset": {"bar": "missed, with a mean error in a change of 0.92 eV, against a bar of 0.35 and 1.76 for predicting no change", "least_change_taken_as_resolved": "0.95 eV"}, "conduction offset": {"bar": "missed, with a mean error in a change of 0.70 eV, against a bar of 0.35 and 1.42 for predicting no change", "least_change_taken_as_resolved": "0.95 eV"}}}, "warnings": ["Nothing tests how far the two crystals would react in time, or whether this interface could be grown. Other faces, endings or oxygen contents can give very different values."], "caution": "Some of these results are doubtful; see the notes after them.", "substrate": {"formula": "MgF2", "space_group": "P4_2/mnm", "lattice_lengths_A": [4.586, 4.586, 3.027], "face": "(110)", "cells_in_the_ending": 1, "outer_planes_before_relaxing": "F, Mg₂F₂ at 1.3 Å, F at 2.6 Å", "on_the_relaxed_bare_face": "each element's outermost atom lies at a depth of 0.0 Å for F and 1.1 Å for Mg", "hse06_gap_eV": 9.63, "r2scan_rvv10_gap_without_spin_orbit_coupling_eV": 8.14, "spin_orbit_coupling_included": false, "bare_ionisation_energy_eV": 11.38, "bare_electron_affinity_eV": 1.75}, "film": {"formula": "PtO2", "space_group": "Pnnm", "lattice_lengths_A": [4.501, 4.525, 3.154], "face": "(110)", "cells_in_the_ending": 1, "outer_planes_before_relaxing": "O, O at 0.9 Å, Pt₂ at 1.2 Å, O at 1.5 Å", "on_the_relaxed_bare_face": "each element's outermost atom lies at a depth of 0.0 Å for O and 1.2 Å for Pt", "note": "The lattice lengths are the unstrained crystal's, and the bare levels the strained film's.", "hse06_gap_eV": 2.11, "r2scan_rvv10_gap_without_spin_orbit_coupling_eV": 0.87, "spin_orbit_coupling_included": true, "bare_ionisation_energy_eV": 8.29, "bare_electron_affinity_eV": 6.18}, "fit": "1 cell of PtO₂(110) on 1 of MgF₂(110), with [001] along [001], in 19.6 Å² and 78 atoms; the film is strained by +1.6% and −4.0% in the plane and +1.7% along its normal", "values": {"valence_offset_eV": 3.38, "conduction_offset_eV": -4.14, "work_of_separation_J_per_m2": 2.1, "shortest_distance_across_A": 2.01, "interface_dipole_eV": 0.29, "alignment": "straddling (type I), with the lower conduction edge in PtO₂ and the higher valence edge in PtO₂"}, "standard_errors": {}, "definitions": {"valence_offset_eV": "The film's valence edge less the substrate's.", "conduction_offset_eV": "The film's conduction edge less the substrate's.", "work_of_separation_J_per_m2": "The energy to part the interface into two relaxed slabs, with the film still strained.", "shortest_distance_across_A": "The shortest distance between an atom of the substrate and one of the film.", "interface_dipole_eV": "How far joining raises the film's levels against the substrate's, from where a common vacuum level puts them."}, "search": ["the learned potential PET-MAD, with D3's dispersion, relaxed 32 placings, and has a work of separation of 1.92 J/m² for this one", "MgF₂ ends, before relaxing and in one cell of its face, in F, Mg₂F₂ at 1.3 Å, F at 2.6 Å", "PtO₂ ends, before relaxing and in one cell of its face, in O, O at 0.9 Å, Pt₂ at 1.2 Å, O at 1.5 Å"], "other_endings": [], "bonding": "shortest distance across 2.01 Å (O–Mg, the film's atom first); contacts within 1.17 times their covalent radii and 0.7 Å of both atoms' shortest: O–Mg 5.1 per nm² at 2.01 Å, Pt–F 5.1 per nm² at 2.06 Å", "structure": {"cell_A": [[3.027, 0.0, 0.0], [0.0, 6.486, 0.0], [0.0, 0.0, 56.0]], "symbols": "F Mg Mg F F F F Mg Mg F F F F Mg Mg F F F F Mg Mg F F F F Mg Mg F F F F Mg Mg F F F O O Pt Pt O O O O Pt Pt O O O O Pt Pt O O O O Pt Pt O O O O Pt Pt O O O O Pt Pt O O O O Pt Pt O O", "substrate_atoms": 36, "positions_from_the_learned_potential_A": [[3.02, 0.01, 7.23], [0.0, 3.24, 8.63], [1.51, 0.0, 8.38], [1.52, 2.02, 8.43], [1.52, 4.47, 8.41], [3.02, 6.48, 9.78], [3.03, 3.25, 10.54], [0.0, 0.0, 11.76], [1.51, 3.24, 11.84], [1.51, 5.2, 11.79], [1.51, 1.29, 11.79], [0.0, 3.24, 13.09], [0.0, 0.0, 13.77], [0.0, 3.24, 15.05], [1.51, 0.0, 15.05], [1.51, 1.96, 15.05], [1.51, 4.52, 15.05], [0.0, 0.0, 16.33], [0.0, 3.24, 17.01], [0.0, 0.0, 18.29], [1.51, 3.24, 18.29], [1.51, 5.21, 18.29], [1.51, 1.28, 18.29], [0.0, 3.24, 19.57], [0.0, 0.0, 20.26], [3.03, 3.24, 21.54], [1.51, 0.01, 21.56], [1.51, 1.97, 21.53], [1.51, 4.52, 21.55], [3.03, 0.03, 22.84], [3.03, 3.2, 23.51], [3.03, 6.47, 24.84], [1.51, 3.24, 24.76], [1.51, 5.19, 24.69], [1.51, 1.29, 24.83], [3.02, 3.38, 26.06], [3.02, 0.06, 48.77], [1.51, 4.34, 47.94], [3.02, 3.08, 47.55], [1.51, 6.32, 47.54], [1.51, 1.81, 47.29], [3.02, 6.02, 46.25], [3.02, 3.47, 45.55], [1.51, 1.15, 44.63], [3.02, 6.37, 44.3], [1.51, 3.13, 44.29], [1.51, 5.11, 43.95], [3.02, 2.82, 43.03], [3.02, 0.22, 42.31], [1.51, 4.4, 41.39], [3.02, 3.13, 41.05], [1.51, 6.38, 41.05], [1.51, 1.86, 40.71], [3.02, 6.05, 39.78], [3.02, 3.45, 39.06], [1.51, 1.14, 38.14], [3.02, 6.36, 37.8], [1.51, 3.12, 37.8], [1.51, 5.09, 37.46], [3.02, 2.79, 36.54], [3.02, 0.19, 35.82], [1.51, 4.37, 34.9], [3.02, 3.1, 34.55], [1.51, 6.34, 34.55], [1.51, 1.83, 34.21], [3.02, 6.01, 33.29], [3.02, 3.41, 32.57], [1.51, 1.13, 31.65], [3.02, 6.35, 31.32], [1.51, 3.11, 31.31], [1.51, 5.09, 31.0], [3.02, 2.77, 30.04], [3.02, 0.21, 29.37], [1.51, 4.42, 28.43], [3.02, 3.15, 28.12], [1.51, 6.4, 28.09], [1.51, 1.89, 27.73], [3.02, 6.22, 26.82]], "relaxed_positions_A": [[3.02, 0.01, 7.23], [0.0, 3.24, 8.63], [1.51, 0.0, 8.38], [1.52, 2.02, 8.43], [1.52, 4.47, 8.41], [3.02, 6.48, 9.78], [3.03, 3.25, 10.54], [0.0, 0.0, 11.76], [1.51, 3.24, 11.84], [1.51, 5.2, 11.79], [1.51, 1.29, 11.79], [0.0, 3.24, 13.09], [0.0, 0.0, 13.77], [0.0, 3.24, 15.05], [1.51, 0.0, 15.05], [1.51, 1.96, 15.05], [1.51, 4.52, 15.05], [0.0, 0.0, 16.33], [0.0, 3.24, 17.01], [0.0, 0.0, 18.29], [1.51, 3.24, 18.29], [1.51, 5.21, 18.29], [1.51, 1.28, 18.29], [0.0, 3.24, 19.57], [0.0, 0.0, 20.26], [3.03, 3.24, 21.54], [1.51, 0.01, 21.56], [1.51, 1.97, 21.53], [1.51, 4.52, 21.56], [3.03, 0.03, 22.84], [3.03, 3.18, 23.51], [3.02, 6.45, 24.84], [1.51, 3.22, 24.76], [1.51, 5.17, 24.69], [1.51, 1.27, 24.84], [3.02, 3.34, 26.08], [3.02, 0.1, 48.77], [1.51, 4.38, 47.94], [3.02, 3.13, 47.54], [1.51, 6.37, 47.54], [1.51, 1.86, 47.29], [3.02, 6.06, 46.25], [3.02, 3.52, 45.54], [1.51, 1.2, 44.63], [3.02, 6.42, 44.29], [1.51, 3.18, 44.29], [1.51, 5.16, 43.95], [3.02, 2.87, 43.03], [3.02, 0.27, 42.31], [1.51, 4.45, 41.39], [3.02, 3.18, 41.05], [1.51, 6.42, 41.04], [1.51, 1.91, 40.7], [3.02, 6.09, 39.78], [3.02, 3.49, 39.06], [1.51, 1.19, 38.14], [3.02, 6.41, 37.8], [1.51, 3.16, 37.8], [1.51, 5.14, 37.46], [3.02, 2.83, 36.54], [3.02, 0.23, 35.81], [1.51, 4.42, 34.9], [3.02, 3.15, 34.55], [1.51, 6.39, 34.55], [1.51, 1.88, 34.21], [3.02, 6.06, 33.29], [3.02, 3.46, 32.57], [1.51, 1.16, 31.64], [3.02, 6.39, 31.31], [1.51, 3.14, 31.31], [1.51, 5.13, 30.99], [3.02, 2.8, 30.05], [3.02, 0.24, 29.35], [1.51, 4.4, 28.43], [3.02, 3.13, 28.13], [1.51, 6.38, 28.1], [1.51, 1.88, 27.74], [3.02, 6.17, 26.83]], "largest_force_eV_per_A": 0.073}, "notes_on_the_results": {"warnings": ["Alone, the slab of PtO₂ has states deep in its gap, as a face that isn't fully reconstructed does. Its bare levels, the dipole and the work may therefore be far from a real surface's, and so may the line-up where the crystals hardly bond.", "The joined cell has next to no gap in r²SCAN, so the offsets depend on how the states there are filled."]}, "run_times": ["structure search with the learned potential PET-MAD and D3 (78 atoms): 188 s on 16 vCPUs (AMD EPYC).", "r²SCAN+rVV10 potentials and edges of a bulk crystal in our DFT code, 2 runs (6 atoms): 3 to 5 s each on 16 vCPUs (AMD EPYC).", "HSE06 band edges of a bulk crystal in our DFT code, 2 runs (6 atoms): 5 to 6 s each on 16 vCPUs (AMD EPYC, Intel Xeon).", "r²SCAN+rVV10 relaxation of a slab in our DFT code, 3 runs (36 to 78 atoms): 54 to 259 s each on 16 vCPUs (Intel Xeon).", "r²SCAN+rVV10 single point of a slab in our DFT code, 3 runs (36 to 78 atoms): 32 to 178 s each on 16 vCPUs (Intel Xeon)."]}